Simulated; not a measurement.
{"title": "Br dissolved in Ni₂Al₃, between its sites and at its vacancies", "series": ["Br in intermetallic compounds, at vacancies", "Br in intermetallic compounds, between the sites", "Light impurities in Ni₂Al₃, at Al vacancies", "Light impurities in Ni₂Al₃, at Ni vacancies", "Light impurities in Ni₂Al₃, between the sites"], "method": "Plane-wave PAW DFT in VASP 6.6.1, in a neutral periodic cell of the ideal crystal, of fixed size, with no spin–orbit coupling. The supercells have no spin, though PBEsol tested the guest's main structures for a moment. The learned potentials PET-MAD-S 1.6 and PET-OMat-S 1.0 proposed structures and shaped the optimiser's steps, and give none of the values. r²SCAN relaxed them with quicker settings: a coarse 2×2×2 k-mesh, a smearing of 0.2 eV, a cutoff of 400 eV, and softer PAW datasets, some with fewer semicore shells. Those also gave the guest's force constants, by central differences with the host held still. Its final energies are single points at 500 eV, with the recommended or harder datasets, on a 5×5×5 mesh in the coarse mesh's density (Harris's energy), extrapolated from a smearing of 0.1 eV to none. For those each structure was given any symmetry that it had within 0.1 Å, and stretched to those datasets' lattice, which was relaxed at 800 eV. r²SCAN+rVV10, PBEsol and RPBE gave single points at those structures on the coarse mesh, stretched to each one's own lattice (for r²SCAN+rVV10 only to first order, by the pressure), and take r²SCAN's correction for the mesh and its force constants. Each relaxed its own gases and elements.", "search": "Each potential relaxed the guest from starts all over the crystal and within 2.8 Å of each vacancy, and shook the lowest forms. Forms with a neighbour of another element in the vacancy, and the guest at that neighbour's site, were also sought. r²SCAN screened the unlike low ones by single points, and relaxed the likeliest. A lower form can be missed, and the guest meets no other defect or guest. Twenty random cases were searched again, harder and from another seed but with the same potentials. They gave no lower interstitial, and one trap that was 0.04 eV lower. ", "definitions": "A solution energy is that of putting one guest atom in the crystal, in the lowest form found, and is positive where that costs energy. It's static unless it has the zero-point energies, of the guest and the gas alone. At a vacancy the guest may take the empty site or lie beside it, and the removed atom joins its own pure element (face-centred cubic Al; face-centred cubic Ni), so those energies are lower in a crystal that is poor in that element, and the sites are not for one equilibrium. A binding energy is that gained when an interstitial guest meets a vacancy that is already there. A solubility is the guests per host atom in equilibrium with 1 bar of each named gas, for an ideal gas and guests that don't meet. Above about −2 it only says how far the guest's activity must fall for the solution to be dilute, and any compound that the guest forms with the host would cap it. Values at a temperature count the guest's own harmonic vibrations and its equivalent places, but not the host's vibrations, expansion, melting or changes of phase, which can be worth a decade or two. A relaxation volume is the defect's swelling of the crystal at a fixed shape: the rise in the cell's pressure times its volume, over the bulk modulus for an even scaling of the perfect crystal. A free crystal's can differ much where the crystal is anisotropic or its atoms shift under pressure, and a small one even in sign. The strain energy is roughly what the even swelling would release, and hasn't been taken off.", "known_errors": "We found no sound measurement for this sort of guest and host, so these values are unchecked. In tests, a still finer mesh moved solution and binding energies by up to 0.07 eV (6%) in eight cases, harder datasets at 600 eV by up to 0.04 eV (1%) in six, and a self-consistent density moved five solution energies by up to 0.03 eV (1%). Seventeen metals' vacancies were within 3% of a second program's. The fine mesh's own correction can be 0.6 eV (20 to 60%), so the other methods, which borrow it, aren't wholly independent. The cell's size wasn't tested. Relaxation volumes come from the coarse mesh, and were up to 12% off for five interstitials, and probably about 20% for copper's vacancy, though one doubtful test gave 50%.", "doubts": ["Some of these results are doubtful; see the notes after them."], "host": {"name": "Ni₂Al₃", "structure": "Ni₂Al₃ type", "space_group": "P-3m1 (164)", "r²SCAN lattice constants, Å": [4.002, 4.001, 4.866], "r²SCAN bulk modulus, under a uniform stretch with no relaxation, GPa": 145, "supercell": "90 sites, about 12 Å or more from their images", "formation energy, eV per atom": {"r²SCAN": -0.65, "r²SCAN+rVV10": -0.64, "PBEsol": -0.62, "RPBE": -0.6}, "r²SCAN mean Bader charges, e": {"Ni": -2.64, "Al": 1.76}}, "forms": {"as an interstitial": {"solution energy, eV": {"from Br₂ gas": {"static": {"r²SCAN": 3.38, "r²SCAN+rVV10": 3.17, "PBEsol": 2.85, "RPBE": 3.27}, "with zero-point energies": {"r²SCAN": 3.39, "r²SCAN+rVV10": 3.19, "PBEsol": 2.87, "RPBE": 3.29}}, "from HBr, leaving H₂": {"static": {"r²SCAN": 3.92, "r²SCAN+rVV10": 3.7, "PBEsol": 3.38, "RPBE": 3.74}, "with zero-point energies": {"r²SCAN": 3.92, "r²SCAN+rVV10": 3.7, "PBEsol": 3.38, "RPBE": 3.75}}}, "agreement": "r²SCAN, r²SCAN+rVV10, PBEsol and RPBE put the static solution energy from Br₂ gas from 2.85 to 3.38 eV, a spread of 16% of r²SCAN's value.", "log₁₀ of the solubility in this form": {"under Br₂": {"100 °C": {"r²SCAN": -50.4, "r²SCAN+rVV10": -47.5, "PBEsol": -43.2, "RPBE": -48.8}, "400 °C": {"r²SCAN": -29.8, "r²SCAN+rVV10": -28.2, "PBEsol": -25.8, "RPBE": -28.9}, "800 °C": {"r²SCAN": -20.1, "r²SCAN+rVV10": -19.2, "PBEsol": -17.6, "RPBE": -19.6}}, "under HBr and H₂": {"100 °C": {"r²SCAN": -58.0, "r²SCAN+rVV10": -55.1, "PBEsol": -50.7, "RPBE": -55.7}, "400 °C": {"r²SCAN": -34.2, "r²SCAN+rVV10": -32.6, "PBEsol": -30.1, "RPBE": -32.9}, "800 °C": {"r²SCAN": -23.1, "r²SCAN+rVV10": -22.1, "PBEsol": -20.5, "RPBE": -22.2}}}, "r²SCAN's lowest form": {"form": "The guest is on a site of Ni, 0.59 Å from its centre. An atom of Ni (4.4 Å from the guest) lies off the sites, or shares one.", "guest's nearest atoms' distances, Å": {"Al": [2.25, 2.68, 2.68, 2.68, 2.74, 2.83, 2.83]}, "guest's Bader charge, e": -1.19, "guest's Bader volume, Å³": 24.0, "quanta of the guest's vibrations, meV": [14, 15, 28], "relaxation volume, Å³": 20.4, "strain energy of the fixed cell, eV": 0.15, "atoms around the guest (x y z from it, Å)": "Al 0.00 0.01 -2.25; Al 2.28 1.31 -0.47; Al -2.28 1.31 -0.47; Al 0.00 -2.64 -0.45; Al 0.00 2.38 1.34; Al -2.05 -1.19 1.55; Al 2.05 -1.19 1.55; Al 0.00 -0.09 3.04; Ni -2.03 1.20 2.08; Ni 2.03 1.20 2.08; Ni 0.00 -2.39 2.08"}, "other low forms": [{"static energy over that form, eV": {"r²SCAN": 0.07, "r²SCAN+rVV10": 0.06, "PBEsol": 0.03, "RPBE": 0.03}, "in r²SCAN": {"form": "The guest lies 0.78 Å from the nearest site, which is one of Ni. Site with no atom of its own within 0.7 Å: Ni (0.8 Å from the guest). An atom of Ni (3.2 Å from the guest) lies off the sites, or shares one.", "guest's nearest atoms' distances, Å": {"Al": [2.3, 2.43, 2.68, 2.68, 2.84, 2.84], "Ni": [2.75]}, "guest's Bader charge, e": -1.13, "guest's Bader volume, Å³": 22.9, "quanta of the guest's vibrations, meV": [15, 19, 24], "relaxation volume, Å³": 19.4, "strain energy of the fixed cell, eV": 0.14, "atoms around the guest (x y z from it, Å)": "Al 0.54 -0.31 -2.21; Al -2.04 1.18 -0.56; Al -1.59 -1.48 1.56; Al 0.48 2.12 1.56; Ni -1.60 0.92 2.04; Al 2.64 0.97 -0.45; Al 0.48 -2.77 -0.45; Al 0.50 -0.29 3.01; Al 2.43 -1.41 1.38; Ni 2.57 -1.48 -1.26; Ni 0.46 -2.64 2.04; Ni 2.51 0.92 2.04; Ni -1.56 0.90 -2.93"}}]}, "at the Al vacancy": {"site": "Al has 2 kinds of site, and its lowest vacancy found is on the Wyckoff site 1a alone, and on the site 2d with the guest, so the binding energy includes that move.", "lone vacancy's formation energy, eV": {"r²SCAN": 3.21, "r²SCAN+rVV10": 3.28, "PBEsol": 3.15, "RPBE": 2.75}, "solution energy, with the making of the vacancy, eV": {"from Br₂ gas": {"static": {"r²SCAN": 3.24, "r²SCAN+rVV10": 3.05, "PBEsol": 2.65, "RPBE": 3.14}, "with zero-point energies": {"r²SCAN": 3.25, "r²SCAN+rVV10": 3.06, "PBEsol": 2.66, "RPBE": 3.15}}, "from HBr, leaving H₂": {"static": {"r²SCAN": 3.78, "r²SCAN+rVV10": 3.58, "PBEsol": 3.18, "RPBE": 3.61}, "with zero-point energies": {"r²SCAN": 3.77, "r²SCAN+rVV10": 3.57, "PBEsol": 3.17, "RPBE": 3.61}}}, "binding energy, eV": {"static": {"r²SCAN": 3.35, "r²SCAN+rVV10": 3.4, "PBEsol": 3.35, "RPBE": 2.88}, "with zero-point energies": {"r²SCAN": 3.35, "r²SCAN+rVV10": 3.41, "PBEsol": 3.36, "RPBE": 2.88}}, "agreement": "r²SCAN, r²SCAN+rVV10, PBEsol and RPBE put the static binding energy from 2.88 to 3.40 eV, a spread of 16% of r²SCAN's value.", "log₁₀ of the vacancies per host atom that would trap half of the guests": {"100 °C": {"r²SCAN": -45.8, "r²SCAN+rVV10": -46.5, "PBEsol": -45.7, "RPBE": -39.3}, "400 °C": {"r²SCAN": -25.6, "r²SCAN+rVV10": -26.0, "PBEsol": -25.5, "RPBE": -22.0}, "800 °C": {"r²SCAN": -16.2, "r²SCAN+rVV10": -16.4, "PBEsol": -16.1, "RPBE": -13.9}}, "in r²SCAN": {"form": "The guest is on a site of Al, 0.18 Å from its centre.", "guest's nearest atoms' distances, Å": {"Ni": [2.36, 2.63, 2.63, 2.63, 2.65], "Al": [2.79, 2.79, 2.79]}, "guest's Bader charge, e": -0.62, "guest's Bader volume, Å³": 21.2, "quanta of the guest's vibrations, meV": [11, 11, 18], "relaxation volume, Å³": 7.8, "strain energy of the fixed cell, eV": 0.02, "atoms around the guest (x y z from it, Å)": "Ni 0.00 0.00 2.36; Ni -2.03 1.17 -1.20; Ni 2.03 1.17 -1.20; Ni 0.00 -2.34 -1.20; Ni 0.00 0.00 -2.65; Al -2.14 1.24 1.30; Al 2.14 1.24 1.30; Al 0.00 -2.48 1.30; Al 0.00 2.35 -2.01; Al -2.04 -1.18 -2.01; Al 2.04 -1.18 -2.01"}}, "at the Ni vacancy": {"lone vacancy's formation energy, eV": {"r²SCAN": 2.14, "r²SCAN+rVV10": 2.15, "PBEsol": 2.06, "RPBE": 1.93}, "solution energy, with the making of the vacancy, eV": {"from Br₂ gas": {"static": {"r²SCAN": 4.01, "r²SCAN+rVV10": 3.83, "PBEsol": 3.57, "RPBE": 3.89}, "with zero-point energies": {"r²SCAN": 4.03, "r²SCAN+rVV10": 3.85, "PBEsol": 3.59, "RPBE": 3.91}}, "from HBr, leaving H₂": {"static": {"r²SCAN": 4.55, "r²SCAN+rVV10": 4.36, "PBEsol": 4.1, "RPBE": 4.36}, "with zero-point energies": {"r²SCAN": 4.55, "r²SCAN+rVV10": 4.36, "PBEsol": 4.1, "RPBE": 4.37}}}, "binding energy, eV": {"static": {"r²SCAN": 1.51, "r²SCAN+rVV10": 1.49, "PBEsol": 1.34, "RPBE": 1.31}, "with zero-point energies": {"r²SCAN": 1.51, "r²SCAN+rVV10": 1.49, "PBEsol": 1.34, "RPBE": 1.31}}, "agreement": "r²SCAN, r²SCAN+rVV10, PBEsol and RPBE put the static binding energy from 1.31 to 1.51 eV, a spread of 13% of r²SCAN's value.", "log₁₀ of the vacancies per host atom that would trap half of the guests": {"100 °C": {"r²SCAN": -20.3, "r²SCAN+rVV10": -20.0, "PBEsol": -17.9, "RPBE": -17.5}, "400 °C": {"r²SCAN": -11.1, "r²SCAN+rVV10": -11.0, "PBEsol": -9.8, "RPBE": -9.6}, "800 °C": {"r²SCAN": -6.9, "r²SCAN+rVV10": -6.7, "PBEsol": -6.0, "RPBE": -5.9}}, "in r²SCAN": {"form": "The guest is on a site of Ni, 0.61 Å from its centre.", "guest's nearest atoms' distances, Å": {"Al": [2.24, 2.66, 2.66, 2.66, 2.84, 2.84, 2.84]}, "guest's Bader charge, e": -1.17, "guest's Bader volume, Å³": 24.0, "quanta of the guest's vibrations, meV": [14, 14, 29], "relaxation volume, Å³": 18.0, "strain energy of the fixed cell, eV": 0.12, "atoms around the guest (x y z from it, Å)": "Al 0.00 0.00 2.24; Al 2.27 -1.31 0.44; Al -2.27 -1.31 0.44; Al 0.00 2.62 0.44; Al -2.05 1.18 -1.57; Al 2.05 1.18 -1.57; Al 0.00 -2.36 -1.57; Al 0.00 0.00 -3.07; Ni 0.00 2.38 -2.08; Ni -2.06 -1.19 -2.08; Ni 2.06 -1.19 -2.08"}}}, "notes_on_the_results": {"doubts": ["In the lowest interstitial at least one of the host's atoms has left its own site, which may take a high barrier. The values assume that such an atom stays near, though it may go off altogether and leave the guest with a vacancy."]}, "run_times": ["a perfect crystal, relaxed in r²SCAN in VASP, 4 runs (1 to 5 atoms): 50 to 690 s each on 32 vCPUs (AMD EPYC).", "a perfect crystal, relaxed in PBEsol in VASP, 3 runs (1 to 5 atoms): 27 to 239 s each on 32 vCPUs (AMD EPYC, Intel Xeon).", "a perfect crystal, relaxed in RPBE in VASP, 3 runs (1 to 5 atoms): 27 to 380 s each on 32 vCPUs (AMD EPYC).", "a perfect crystal, relaxed in r²SCAN+rVV10 in VASP, 3 runs (1 to 5 atoms): 52 to 560 s each on 32 vCPUs (AMD EPYC, Intel Xeon).", "a reference gas, relaxed in r²SCAN in VASP, with its vibrations, 3 runs (2 atoms): 171 to 225 s each on 16 vCPUs (AMD EPYC).", "a reference gas, relaxed in PBEsol in VASP, with its vibrations, 3 runs (2 atoms): 78 to 195 s each on 16 vCPUs (AMD EPYC).", "a reference gas, relaxed in RPBE in VASP, with its vibrations, 3 runs (2 atoms): 80 to 177 s each on 16 vCPUs (AMD EPYC).", "a reference gas, relaxed in r²SCAN+rVV10 in VASP, with its vibrations, 3 runs (2 atoms): 389 to 766 s each on 16 vCPUs (AMD EPYC).", "single points in r²SCAN and r²SCAN+rVV10 in VASP, with Bader charges by critic2, and r²SCAN's levels on the fine mesh, 9 runs (89 to 91 atoms): 1,635 to 7,609 s each on 32 vCPUs (AMD EPYC, Intel Xeon).", "a PBEsol single point in VASP, on the coarse mesh, 9 runs (89 to 91 atoms): 323 to 601 s each on 16 vCPUs (AMD EPYC, Intel Xeon).", "a RPBE single point in VASP, on the coarse mesh, 9 runs (89 to 91 atoms): 296 to 821 s each on 16 vCPUs (AMD EPYC, Intel Xeon).", "a search for forms and paths with the learned potential PET-MAD-S 1.6, which only proposes structures (91 atoms): 1,748 s on 8 vCPUs (AMD EPYC).", "a search for forms and paths with the learned potential PET-OMat-S 1.0, which only proposes structures (91 atoms): 1,395 s on 8 vCPUs (AMD EPYC).", "the choice of the next runs, with any further paths from the learned potential PET-MAD-S 1.6, 10 runs: 3 to 90 s each on 4 vCPUs (AMD EPYC, Intel Xeon).", "a r²SCAN single point in VASP, to screen a proposed structure, 92 runs (89 to 91 atoms): 354 to 1,268 s each on 16 vCPUs (AMD EPYC, Intel Xeon).", "a r²SCAN relaxation in VASP, with the guest's force constants, 7 runs (90 to 91 atoms): 962 to 1,739 s each on 32 vCPUs (AMD EPYC, Intel Xeon).", "a r²SCAN search for a saddle in VASP, with the guest's force constants and a descent to its ends, 4 runs (91 atoms): 728 to 6,779 s each on 32 vCPUs (AMD EPYC).", "PBEsol single points in VASP, with and without spin, 4 runs (90 to 91 atoms): 751 to 1,718 s each on 16 vCPUs (AMD EPYC, Intel Xeon).", "a search for single sites' forms with the learned potential PET-MAD-S 1.6, which only proposes structures, 2 runs (89 atoms): 272 to 618 s each on 4 vCPUs (AMD EPYC).", "a search for single sites' forms with the learned potential PET-OMat-S 1.0, which only proposes structures, 2 runs (89 atoms): 242 to 351 s each on 4 vCPUs (AMD EPYC).", "a r²SCAN relaxation in VASP, 5 runs (89 atoms): 475 to 718 s each on 32 vCPUs (AMD EPYC, Intel Xeon).", "a search for the guest's forms at a vacancy with the learned potential PET-MAD-S 1.6, which only proposes structures, 4 runs (90 atoms): 221 to 498 s each on 8 vCPUs (AMD EPYC).", "a search for the guest's forms at a vacancy with the learned potential PET-OMat-S 1.0, which only proposes structures, 2 runs (90 atoms): 147 to 207 s each on 8 vCPUs (AMD EPYC)."]}